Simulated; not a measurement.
{"property": "nucleation of a metal on a surface: a small cluster, flat against heaped", "metal": "Mg", "atoms": 2, "substrate": "bare ZrN(100)", "series": ["Mg clusters on bare ZrN(100), by the number of atoms", "Clusters of 2 atoms on bare ZrN(100), by the metal", "Clusters of 2 Mg atoms, by the substrate"], "slab": "The slab was cut from the bulk crystal, with 4 atomic layers. The lowest 2 are held at the bulk's places. Its cell has 104 atoms. ", "method": "Plane-wave PAW DFT, with a dipole correction, a 3×3 k-mesh and 0.15 eV of Gaussian smearing, from which the energies are extrapolated to none. r²SCAN+rVV10 (cutoff 510 eV) chose the structures. RPBE (510 eV) and PBEsol (510 eV) relaxed those again wherever they give a value, with no wider search. All are on r²SCAN+rVV10's lattice. In the DFT code each final energy had a search for lower electronic states with collinear spins, which doesn't try every magnetic order. There is no spin–orbit, zero-point or thermal term, and no vibrations were calculated. The free atom is in each method's lowest state, which needn't be the real atom's.", "search": "The learned potentials PET-MAD-S v1.6.0 and PET-OMat-S v1.0.0 (with D3) and a third one relaxed 350 random, grown and altered starts, and any that split or came within 4.3 Å of its periodic image was dropped. r²SCAN+rVV10 at 450 eV on a 2×2 k-mesh shifted off Γ began to relax 12 of their low structures, and went on with 6, of which 1 had the full settings. A potential also chose some of the relaxations' steps, but every structure here ends on DFT's own forces (at most 0.06 eV/Å, or 0.08 in the other relaxed methods).", "definitions": "A cluster is heaped if an atom sits on top of others, or stands over 1.2 Å above one and clearly further from the slab, so an upright one counts. Any other is called flat, and can be tilted, puckered or even three-dimensional. Either may be a saddle. One under which a bond of the slab has parted counts apart, as reacted. Reactions, alloying and defects weren't searched for. But for their difference, the energies are of the lower of flat and heaped, and a positive binding is a gain.", "known_errors": "This method missed our own marks against measurements. In r²SCAN+rVV10, dimers' binding on metals had a median error of 47% (0.09 eV; always guessing the measured median gives 34%), too strong in 6 of 14, with the right sign in 10 of 11 changes over 0.1 eV. Lone atoms' binding, nearly all on metals, had a median error of 26% (0.53 eV; always guessing the measured median gives 15%), too strong in 21 of 26, with the right sign in 48 of 62 changes over 0.1 eV. Whether the flat cluster of six is the lower gave the observed wetting in 50 of 59 pairs, and wrongly said 'wets' in 9 and 'does not wet' in 0, while guessing that metals alone are wetted gets 50. No nitride, silica or passivated face was among these. A search of twice the effort from another seed, on 25 random pairs of this sort, ended over 0.1 eV lower for 8 of 129 structures and as much higher for 1 (by at most 1.2 eV, or 11% of that one's binding against free atoms). It found 6 forms that the first hadn't, and missed 3. With a denser mesh (and a metal one layer thicker) or a wider sheet, the binding per atom of 12 clusters of four against free atoms moved by at most 0.09 eV (2%). Heaped less flat moved by at most 0.11 eV (10% of its mean size), but for one case whose new search missed the lowest heap, by 2.0 eV.", "energies_eV": {"binding per atom, against lone adatoms": {"r²SCAN+rVV10": 0.23, "RPBE": 0.21, "PBEsol": 0.21}, "binding of the last atom, against a lone adatom": {"r²SCAN+rVV10": 0.46, "RPBE": 0.41, "PBEsol": 0.43}, "energy per atom over the bulk metal": {"r²SCAN+rVV10": 0.31, "RPBE": 0.52, "PBEsol": 0.43}, "binding per atom, against free atoms": {"r²SCAN+rVV10": 1.51, "RPBE": 0.81, "PBEsol": 1.28}}, "agreement_on_the_sign": {"binding per atom, against lone adatoms": "all 3 methods agree"}, "forms_not_found": {"heaped": "Of the heaped structures that r²SCAN+rVV10 followed, 4 became flat."}, "structures_in_r²SCAN+rVV10": {"surface_cell_ang": [[11.67, 0.0], [0.0, 11.67]], "flat": {"shape": "a line", "raised_atoms": 0, "distances_between_neighbours_ang": [3.15], "each_atom's_nearest_in_the_slab_ang": ["N 2.20", "N 2.20"], "heights_over_the_clean_slab's_highest_atom_but_H_ang": [2.12, 2.12], "largest_move_of_a_slab_atom_but_H_ang": 0.1, "atoms'_Hirshfeld_moments_muB": [0.0, 0.0], "moment_of_the_cell_muB": 0.0, "work_function_eV": 3.34, "binding_within_the_cluster_lifted_off_and_frozen_eV": 0.09, "binding_of_that_frozen_cluster_to_the_slab_eV": 2.93, "distance_to_its_periodic_image_ang": 9.2, "atoms_from_its_middle_ang": ["Mg -0.88 -1.31 0.00", "Mg 0.88 1.31 0.00"], "nearest_slab_atoms_ang": ["N -0.89 -1.33 -2.20", "N 0.88 1.33 -2.20", "Zr 1.39 -0.93 -2.18", "Zr -1.40 0.93 -2.18", "Zr 3.17 1.80 -2.17", "Zr -3.17 -1.80 -2.17", "Zr 0.45 3.62 -2.17", "Zr -0.45 -3.62 -2.17"]}}, "lone_adatom": {"binding_against_the_free_atom_eV": {"r²SCAN+rVV10": 1.28, "RPBE": 0.6, "PBEsol": 1.07}, "in_r²SCAN+rVV10": {"each_atom's_nearest_in_the_slab_ang": ["N 2.18"], "heights_over_the_clean_slab's_highest_atom_but_H_ang": [2.12], "largest_move_of_a_slab_atom_but_H_ang": 0.08, "bader_charge_e": 0.36, "atoms'_Hirshfeld_moments_muB": [0.0], "moment_of_the_cell_muB": 0.0, "work_function_eV": 3.01}}, "free_atom's_unpaired_electrons": {"r²SCAN+rVV10": 0.0, "RPBE": 0.0, "PBEsol": 0.0}, "bulk_metal_cohesive_energy_eV": {"r²SCAN+rVV10": 1.82, "RPBE": 1.33, "PBEsol": 1.72}, "clean_slab_in_r²SCAN+rVV10": {"work_function_eV": 2.29}, "run_times": ["relaxations with a learned potential, and not DFT, 3 runs (105 to 106 atoms): 4 to 9 s each on one shared H100.", "search for a cluster's structures on the learned potential PET-MAD-S v1.6.0, 2 runs (105 to 106 atoms): 155 to 650 s each on 8 vCPUs (AMD EPYC).", "search for a cluster's structures on the learned potential PET-OMat-S v1.0.0, 2 runs (105 to 106 atoms): 91 to 315 s each on 8 vCPUs (AMD EPYC, Intel Xeon).", "r²SCAN+rVV10 points of a first look at a cluster, in the DFT code, 2 runs (105 to 106 atoms): 11 s each on one H100.", "r²SCAN+rVV10 points of a first look at a cluster (first steps chosen on PET-MAD-S v1.6.0, corrected to them), in the DFT code, 6 runs (105 to 106 atoms): 19 to 30 s each on one H100.", "r²SCAN+rVV10 points of a first look at a cluster (first steps chosen on PET-OMat-S v1.0.0, corrected to them), in the DFT code, 11 runs (105 to 106 atoms): 18 to 26 s each on one H100.", "r²SCAN+rVV10 points that relax a cluster (first steps chosen on PET-MAD-S v1.6.0, corrected to them), in the DFT code, 2 runs (105 to 106 atoms): 22 to 30 s each on one H100.", "r²SCAN+rVV10 points that relax a cluster (first steps chosen on PET-OMat-S v1.0.0, corrected to them), in the DFT code, 6 runs (105 to 106 atoms): 20 to 41 s each on one H100.", "r²SCAN+rVV10 points that relax a cluster, with the search for lower states (first steps chosen on PET-OMat-S v1.0.0, corrected to them), in the DFT code (106 atoms): 150 s on one H100.", "RPBE points that relax a cluster, with the search for lower states (first steps chosen on PET-OMat-S v1.0.0, corrected to them), in the DFT code (106 atoms): 48 s on one H100.", "PBEsol points that relax a cluster, with the search for lower states (first steps chosen on PET-OMat-S v1.0.0, corrected to them), in the DFT code (106 atoms): 46 s on one H100.", "r²SCAN+rVV10 single points of a cluster lifted off its slab, with the search for lower states, in the DFT code (2 atoms): 11 s on one H100.", "r²SCAN+rVV10 relaxation of a clean slab (104 atoms): 687 s on 16 vCPUs (AMD EPYC).", "test of whether clusters break a slab's bonds, on the learned potential PET-MAD-S v1.6.0 (108 atoms): 119 s on 4 vCPUs (Intel Xeon).", "test of whether clusters break a slab's bonds, on the learned potential PET-OMat-S v1.0.0 (108 atoms): 83 s on 4 vCPUs (Intel Xeon).", "drawing of a cluster's random starts, 14 runs (105 to 110 atoms): 2 to 5 s each on 4 vCPUs (AMD EPYC, Intel Xeon).", "r²SCAN+rVV10 points that relax a cluster, with the search for lower states (first steps chosen on PET-MAD-S v1.6.0, corrected to them), in the DFT code (105 atoms): 169 s on one H100.", "RPBE relaxation of a clean slab, 2 runs (104 atoms): 42 to 784 s each on 16 vCPUs (AMD EPYC).", "RPBE points that relax a cluster, with the search for lower states (first steps chosen on PET-MAD-S v1.6.0, corrected to them), in the DFT code (105 atoms): 43 s on one H100.", "PBEsol relaxation of a clean slab, 2 runs (104 atoms): 45 to 915 s each on 16 vCPUs (AMD EPYC).", "PBEsol points that relax a cluster, with the search for lower states (first steps chosen on PET-MAD-S v1.6.0, corrected to them), in the DFT code (105 atoms): 44 s on one H100.", "r²SCAN+rVV10 single point of a clean slab, with the search for lower states, in the DFT code (104 atoms): 641 s on 16 vCPUs (AMD EPYC).", "r²SCAN+rVV10 states of a free atom in the DFT code (1 atoms): 47 s on 8 vCPUs (AMD EPYC).", "r²SCAN+rVV10 relaxation of a bulk metal in the DFT code (2 atoms): 13 s on 8 vCPUs (AMD EPYC).", "RPBE single point of a clean slab, with the search for lower states, in the DFT code (104 atoms): 380 s on 16 vCPUs (AMD EPYC).", "RPBE states of a free atom in the DFT code (1 atoms): 10 s on 8 vCPUs (AMD EPYC).", "RPBE relaxation of a bulk metal in the DFT code (2 atoms): 11 s on 8 vCPUs (AMD EPYC).", "PBEsol single point of a clean slab, with the search for lower states, in the DFT code (104 atoms): 379 s on 16 vCPUs (AMD EPYC).", "PBEsol states of a free atom in the DFT code (1 atoms): 8 s on 8 vCPUs (AMD EPYC).", "PBEsol relaxation of a bulk metal in the DFT code (2 atoms): 9 s on 8 vCPUs (AMD EPYC)."]}